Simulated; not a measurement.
{"material": "R-3c Ti₂O₃(01-12) on P6₃mc AlN(11-20)", "family": "metals on semiconductors and insulators", "design": {"substrate": "AlN", "film": "Ti2O3", "fit": 1}, "method": "One abrupt interface between two stoichiometric slabs in vacuum, at 0 K, with the film strained to the substrate. Indices are on the axes of each space group's standard setting. Each crystal was relaxed beforehand in r²SCAN+rVV10 in VASP. The learned potential PET-MAD ranked its faces and endings, and with D3 chose the arrangement, and but for magnetic metals and some other magnets set the film's thinning and inner displacements and each slab's far face, which DFT holds as they are. r²SCAN+rVV10 in our DFT code (PAW, 480 eV, dipole correction) relaxed up to 6 Å on each side of the interface, and the same atoms of each slab alone, for up to three pairs of endings. The values are those of the pair with the highest work of separation less the cost of its two cuts, which is the potential's less what the bare slabs gain in DFT. Band edges are those of the unstrained bulk crystals in HSE06, plus any spin–orbit shift from r²SCAN in VASP, lined up by the atoms' potentials in each slab's middle, and followed to the interface along any field there.", "check_against_measurements": {"summary": "The barriers were compared with published measurements on 249 pairs, whatever face was measured and with a pair's two barriers related by its measured gap, and were 0.45 eV off for electrons and 0.53 for holes (root mean square), with the largest misses on wide gaps. Their differences between two substrates under one metal beat predicting none, though for electrons only narrowly without the gaps of over 5 eV, but those between two metals on one substrate didn't: they were 0.44 eV off against 0.38, though 70% of those measured at 0.2 eV or more had the right sign. The works were compared with those of 62 pairs, mostly from liquid drops on ceramics or glass and then raised by 28% (the median by which the solid metals' calculated surface energies exceed their liquids' measured surface tensions), and were 0.76 J/m² too high on average, most of all on nitrides, SiC and diamond, and their differences were worse than predicting none (1.04 against 0.54 J/m²). The dipole is unchecked. Where two metals' barriers were calculated to differ by 0.65 eV or more, the measured difference was typically a third of that, so a ranking of metals is the calculation's, and may not hold in real contacts. The 25 electron barriers that were calculated at 0.6 eV or less, with 1.5 eV or more for holes, were 0.5 eV too low on average. About a fifth of the library was added after this comparison: most of its magnets, ordered alloys and semimetals, every crystal of over 24 atoms, and those with Pr, Nd or a noble gas. Eleven electron barriers with those metals, seven of them Cr's, were then 0.77 eV off, or 0.43 without Cr on BN, which was 2.2 eV too low. Three more were stopped unfinished.", "properties": {"electron barrier": {"bar": "missed, with an error in a change of substrate of 0.63 eV, against a bar of 0.40 and 1.31 for predicting no change", "least_change_taken_as_resolved": "0.65 eV"}, "hole barrier": {"bar": "missed, with an error in a change of substrate of 0.80 eV, against a bar of 0.40 and 1.71 for predicting no change", "least_change_taken_as_resolved": "0.8 eV"}}, "failed": {"a barrier's change between two metals on one substrate": "an error of 0.44 eV, against a bar of 0.40 and 0.38 for predicting no change", "work of separation": "an error in a change of 1.04 J/m², against a bar of 0.45 and 0.54 for predicting no change"}}, "known_limit": "Against measurements of liquid metals on crystals with a gap, this method's works of separation did worse than predicting no change. They are those of ideal, clean faces, and can be many times the measured ones, above all on diamond, SiC and nitrides.", "warnings": ["Nothing tests how far the two crystals would react in time, or whether this interface could be grown. Other faces, endings or oxygen contents can give very different values."], "substrate": {"formula": "AlN", "space_group": "P6_3mc", "lattice_lengths_A": [3.102, 3.102, 4.972], "face": "(11-20)", "cells_in_the_ending": 1, "outer_planes_before_relaxing": "Al₂N₂, Al₂N₂ at 1.6 Å", "on_the_relaxed_bare_face": "each element's outermost atom lies at a depth of 0.0 Å for N and 0.2 Å for Al", "hse06_gap_eV": 5.64, "r2scan_rvv10_gap_without_spin_orbit_coupling_eV": 4.88, "spin_orbit_coupling_included": false, "bare_ionisation_energy_eV": 6.84, "bare_electron_affinity_eV": 1.2}, "film": {"formula": "Ti2O3", "space_group": "R-3c", "lattice_lengths_A": [5.09, 5.09, 13.769], "face": "(01-12)", "cells_in_the_ending": 1, "outer_planes_before_relaxing": "O₂, Ti₂ at 0.5 Å, O₂ at 1.2 Å, Ti₂ at 1.9 Å", "on_the_relaxed_bare_face": "each element's outermost atom lies at a depth of 0.0 Å for O and 0.6 Å for Ti", "note": "The lattice lengths are the unstrained crystal's, and the bare levels the strained film's.", "bare_work_function_eV": 2.89}, "fit": "1 cell of Ti₂O₃(01-12) on 1 of AlN(11-20), with [2-1-10] along [0001], in 26.7 Å² and 88 atoms; the film is strained by −1.4% and −2.3% in the plane and +1.8% along its normal", "values": {"electron_barrier_eV": 2.13, "hole_barrier_eV": 3.52, "work_of_separation_J_per_m2": 3.04, "shortest_distance_across_A": 1.8, "interface_dipole_eV": -0.43}, "standard_errors": {}, "definitions": {"electron_barrier_eV": "The substrate's conduction edge less the Fermi level.", "hole_barrier_eV": "The Fermi level less the substrate's valence edge.", "work_of_separation_J_per_m2": "The energy to part the interface into two relaxed slabs, with the film still strained.", "shortest_distance_across_A": "The shortest distance between an atom of the substrate and one of the film.", "interface_dipole_eV": "How far joining raises the film's levels against the substrate's, from where a common vacuum level puts them."}, "search": ["the learned potential PET-MAD, with D3's dispersion, relaxed 32 placings, and has a work of separation of 3.44 J/m² for this one", "AlN ends, before relaxing and in one cell of its face, in Al₂N₂, Al₂N₂ at 1.6 Å", "Ti₂O₃ ends, before relaxing and in one cell of its face, in O₂, Ti₂ at 0.5 Å, O₂ at 1.2 Å, Ti₂ at 1.9 Å"], "other_endings": [], "bonding": "shortest distance across 1.80 Å (O–Al, the film's atom first); contacts within 1.17 times their covalent radii and 0.7 Å of both atoms' shortest: O–Al 7.5 per nm² at 1.80–1.86 Å, Ti–N 7.5 per nm² at 2.08–2.12 Å", "structure": {"cell_A": [[4.972, 0.0, 0.0], [0.0, 5.372, 0.0], [0.0, 0.0, 46.08]], "symbols": "Al Al N N Al Al N N Al Al N N Al Al N N Al Al N N Al Al N N Al Al N N Al Al N N Al Al N N Al Al N N Al Al N N Al Al N N O O Ti Ti O O Ti Ti O O O O Ti Ti O O Ti Ti O O O O Ti Ti O O Ti Ti O O O O Ti Ti O O Ti Ti O O", "substrate_atoms": 48, "positions_from_the_learned_potential_A": [[4.87, 0.73, 7.1], [2.38, 4.64, 7.1], [3.11, 0.9, 6.93], [0.62, 4.48, 6.93], [0.0, 3.57, 8.42], [2.49, 1.8, 8.42], [3.08, 3.58, 8.45], [0.59, 1.79, 8.45], [4.96, 0.89, 10.03], [2.48, 4.48, 10.03], [3.06, 0.91, 10.01], [0.58, 4.47, 10.01], [4.96, 3.58, 11.56], [2.48, 1.79, 11.56], [3.07, 3.58, 11.56], [0.58, 1.79, 11.56], [4.96, 0.9, 13.11], [2.48, 4.48, 13.11], [3.07, 0.9, 13.11], [0.58, 4.48, 13.11], [4.96, 3.58, 14.66], [2.48, 1.79, 14.66], [3.07, 3.58, 14.66], [0.58, 1.79, 14.66], [4.96, 0.9, 16.21], [2.48, 4.48, 16.21], [3.07, 0.9, 16.21], [0.58, 4.48, 16.21], [4.96, 3.58, 17.76], [2.48, 1.79, 17.76], [3.07, 3.58, 17.76], [0.58, 1.79, 17.76], [4.96, 0.89, 19.29], [2.48, 4.48, 19.3], [3.07, 0.89, 19.32], [0.58, 4.48, 19.32], [4.96, 3.58, 20.84], [2.46, 1.8, 20.83], [3.06, 3.58, 20.88], [0.57, 1.79, 20.86], [4.93, 0.89, 22.38], [2.48, 4.49, 22.42], [3.04, 0.9, 22.42], [0.59, 4.49, 22.4], [0.02, 3.58, 23.9], [2.39, 1.88, 23.83], [3.14, 3.6, 23.95], [0.51, 1.78, 23.92], [3.76, 1.73, 39.13], [4.72, 4.41, 39.15], [0.31, 2.71, 38.55], [3.2, 0.01, 38.56], [2.06, 3.85, 38.02], [1.45, 1.17, 38.03], [3.02, 2.29, 37.28], [0.48, 4.98, 37.29], [4.73, 3.18, 36.72], [3.74, 0.49, 36.72], [1.26, 5.11, 35.37], [2.24, 2.43, 35.38], [2.95, 0.6, 34.88], [0.54, 3.29, 34.88], [4.58, 1.69, 34.19], [3.89, 4.37, 34.18], [0.51, 0.05, 33.45], [2.99, 2.74, 33.45], [2.23, 0.92, 32.99], [1.27, 3.61, 32.99], [3.76, 2.79, 31.59], [4.71, 0.11, 31.59], [0.5, 3.66, 31.14], [3.0, 0.97, 31.14], [2.08, 4.74, 30.41], [1.42, 2.05, 30.43], [2.99, 3.12, 29.68], [0.51, 0.42, 29.67], [4.7, 3.99, 29.24], [3.76, 1.29, 29.25], [1.19, 0.56, 27.76], [2.14, 3.2, 27.86], [2.96, 1.41, 27.48], [0.45, 4.09, 27.32], [4.42, 2.53, 26.6], [3.83, 5.2, 26.63], [0.43, 0.99, 25.82], [2.73, 3.73, 25.95], [2.31, 1.66, 25.62], [0.91, 4.43, 25.3]], "relaxed_positions_A": [[4.87, 0.73, 7.1], [2.38, 4.64, 7.1], [3.11, 0.9, 6.93], [0.62, 4.48, 6.93], [0.0, 3.57, 8.42], [2.49, 1.8, 8.42], [3.08, 3.58, 8.45], [0.59, 1.79, 8.45], [4.96, 0.89, 10.03], [2.48, 4.48, 10.03], [3.06, 0.91, 10.01], [0.58, 4.47, 10.01], [4.96, 3.58, 11.56], [2.48, 1.79, 11.56], [3.07, 3.58, 11.56], [0.58, 1.79, 11.56], [4.96, 0.9, 13.11], [2.48, 4.48, 13.11], [3.07, 0.9, 13.11], [0.58, 4.48, 13.11], [4.96, 3.58, 14.66], [2.48, 1.79, 14.66], [3.07, 3.58, 14.66], [0.58, 1.79, 14.66], [4.96, 0.9, 16.21], [2.48, 4.48, 16.21], [3.07, 0.9, 16.21], [0.58, 4.48, 16.21], [4.96, 3.58, 17.76], [2.48, 1.79, 17.76], [3.07, 3.58, 17.76], [0.58, 1.79, 17.76], [4.96, 0.89, 19.31], [2.48, 4.48, 19.32], [3.07, 0.9, 19.32], [0.58, 4.47, 19.31], [4.97, 3.58, 20.87], [2.47, 1.8, 20.86], [3.07, 3.59, 20.88], [0.58, 1.79, 20.86], [4.95, 0.89, 22.41], [2.5, 4.49, 22.45], [3.06, 0.9, 22.42], [0.6, 4.48, 22.41], [0.05, 3.58, 23.96], [2.41, 1.88, 23.87], [3.16, 3.6, 23.96], [0.53, 1.78, 23.92], [3.74, 1.8, 39.19], [4.69, 4.49, 39.2], [0.28, 2.78, 38.61], [3.17, 0.09, 38.62], [2.03, 3.93, 38.08], [1.42, 1.24, 38.08], [2.99, 2.37, 37.34], [0.45, 5.05, 37.34], [4.7, 3.25, 36.77], [3.71, 0.56, 36.77], [1.23, 5.18, 35.43], [2.22, 2.5, 35.43], [2.93, 0.67, 34.94], [0.51, 3.36, 34.94], [4.55, 1.76, 34.24], [3.86, 4.45, 34.24], [0.48, 0.13, 33.5], [2.96, 2.81, 33.5], [2.2, 1.0, 33.05], [1.24, 3.68, 33.05], [3.73, 2.86, 31.65], [4.69, 0.18, 31.65], [0.47, 3.73, 31.19], [2.97, 1.05, 31.19], [2.05, 4.81, 30.46], [1.38, 2.12, 30.47], [2.96, 3.2, 29.74], [0.48, 0.49, 29.7], [4.67, 4.05, 29.29], [3.74, 1.37, 29.31], [1.2, 0.58, 27.81], [2.17, 3.22, 27.9], [2.98, 1.43, 27.49], [0.46, 4.12, 27.39], [4.47, 2.54, 26.64], [3.84, 5.22, 26.68], [0.46, 1.0, 25.89], [2.78, 3.73, 26.0], [2.32, 1.67, 25.65], [0.94, 4.41, 25.36]], "largest_force_eV_per_A": 0.027}, "run_times": ["structure search with the learned potential PET-MAD and D3 (88 atoms): 206 s on 16 vCPUs (AMD EPYC).", "r²SCAN+rVV10 potentials and edges of a bulk crystal in our DFT code (4 atoms): 4 s on 16 vCPUs (AMD EPYC).", "HSE06 band edges of a bulk crystal in our DFT code (4 atoms): 8 s on 16 vCPUs (Intel Xeon).", "r²SCAN+rVV10 relaxation of a slab in our DFT code, 3 runs (40 to 88 atoms): 25 to 213 s each on 16 vCPUs (AMD EPYC).", "r²SCAN+rVV10 single point of a slab in our DFT code, 3 runs (40 to 88 atoms): 32 to 119 s each on 16 vCPUs (AMD EPYC)."]}